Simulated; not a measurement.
{"material": "R-3m CuInO₂(11-20) on F-43m SiGe(110)", "family": "junctions of semiconductors and insulators", "design": {"substrate": "SiGe", "film": "CuInO2", "fit": 1}, "method": "One abrupt interface between two stoichiometric slabs in vacuum, at 0 K, with the film strained to the substrate. Indices are on the axes of each space group's standard setting. Each crystal was relaxed beforehand in r²SCAN+rVV10 in VASP. The learned potential PET-MAD ranked its faces and endings, and with D3 chose the arrangement, and but for magnetic metals and some other magnets set the film's thinning and inner displacements and each slab's far face, which DFT holds as they are. r²SCAN+rVV10 in our DFT code (PAW, 480 eV, dipole correction) relaxed up to 6 Å on each side of the interface, and the same atoms of each slab alone, for up to three pairs of endings. The values are those of the pair with the highest work of separation less the cost of its two cuts, which is the potential's less what the bare slabs gain in DFT. Band edges are those of the unstrained bulk crystals in HSE06, plus any spin–orbit shift from r²SCAN in VASP, lined up by the atoms' potentials in each slab's middle, and followed to the interface along any field there.", "check_against_measurements": {"summary": "The valence offsets were compared with published measurements on 103 pairs, whatever face was measured, and the conduction offsets on 40, many of them derived from measured gaps. They were 0.91 and 0.93 eV off (root mean square). Half of the valence offsets were within 0.38 eV, but 19 missed by over 1 eV, and the worst by 3.9 eV. Sorted afterwards, those with a face that is said to be made neutral by a partly filled plane, or with a warning of a field, did no better than predicting no change, and those with a gap of over 6 eV were about 1.2 eV off. The work and the dipole are unchecked. About a fifth of the library was added after this comparison: most of its magnets, ordered alloys and semimetals, every crystal of over 24 atoms, and those with Pr, Nd or a noble gas.", "properties": {"valence offset": {"bar": "missed, with a mean error in a change of 0.92 eV, against a bar of 0.35 and 1.76 for predicting no change", "least_change_taken_as_resolved": "0.95 eV"}, "conduction offset": {"bar": "missed, with a mean error in a change of 0.70 eV, against a bar of 0.35 and 1.42 for predicting no change", "least_change_taken_as_resolved": "0.95 eV"}}}, "known_limit": "Our DFT code often warns that a k-mesh, which is shifted off Γ, lacks the crystal's symmetry. For 107 bulk crystals with that warning, the HSE06 gaps were within 0.1 eV of VASP's. Its effect on the slabs is untested.", "warnings": ["Nothing tests how far the two crystals would react in time, or whether this interface could be grown. Other faces, endings or oxygen contents can give very different values."], "caution": "Some of these results are doubtful; see the notes after them.", "substrate": {"formula": "SiGe", "space_group": "F-43m", "lattice_lengths_A": [5.53, 5.53, 5.53], "face": "(110)", "cells_in_the_ending": 1, "outer_planes_before_relaxing": "SiGe, SiGe at 2.0 Å", "on_the_relaxed_bare_face": "each element's outermost atom lies at a depth of 0.0 Å for Ge and 0.8 Å for Si", "hse06_gap_eV": 1.01, "r2scan_rvv10_gap_without_spin_orbit_coupling_eV": 0.72, "spin_orbit_coupling_included": true, "bare_ionisation_energy_eV": 5.11, "bare_electron_affinity_eV": 4.1}, "film": {"formula": "CuInO2", "space_group": "R-3m", "lattice_lengths_A": [3.299, 3.299, 17.358], "face": "(11-20)", "cells_in_the_ending": 1, "outer_planes_before_relaxing": "CuInO₂, CuInO₂ at 1.6 Å", "on_the_relaxed_bare_face": "each element's outermost atom lies at a depth of 0.0 Å for O, 0.1 Å for Cu and 0.2 Å for In", "note": "The lattice lengths are the unstrained crystal's, and the bare levels the strained film's.", "hse06_gap_eV": 1.69, "r2scan_rvv10_gap_without_spin_orbit_coupling_eV": 0.66, "spin_orbit_coupling_included": true, "bare_ionisation_energy_eV": 5.45, "bare_electron_affinity_eV": 3.76}, "fit": "2 cells of CuInO₂(11-20) on 3 of SiGe(110), with [2-201] along [1-1-2], in 64.9 Å² and 190 atoms; the film is strained by +2.6% and −4.4% in the plane and +1.9% along its normal", "values": {"valence_offset_eV": -1.71, "conduction_offset_eV": -1.03, "work_of_separation_J_per_m2": 2.27, "shortest_distance_across_A": 1.63, "interface_dipole_eV": -1.37, "alignment": "a broken gap (type III), with the lower conduction edge in CuInO₂ and the higher valence edge in SiGe"}, "standard_errors": {"valence_offset_eV": 0.2, "conduction_offset_eV": 0.2, "interface_dipole_eV": 0.2}, "definitions": {"valence_offset_eV": "The film's valence edge less the substrate's.", "conduction_offset_eV": "The film's conduction edge less the substrate's.", "work_of_separation_J_per_m2": "The energy to part the interface into two relaxed slabs, with the film still strained.", "shortest_distance_across_A": "The shortest distance between an atom of the substrate and one of the film.", "interface_dipole_eV": "How far joining raises the film's levels against the substrate's, from where a common vacuum level puts them.", "standard_errors": "Rough allowances for tied endings, a field in a slab, charge in r²SCAN's bands or a semimetal's gap on the k-mesh. They aren't statistical, and leave out the method's own error."}, "search": ["the learned potential PET-MAD, with D3's dispersion, relaxed 32 placings, and has a work of separation of 2.24 J/m² for this one", "SiGe ends, before relaxing and in one cell of its face, in SiGe, SiGe at 2.0 Å", "CuInO₂ ends, before relaxing and in one cell of its face, in CuInO₂, CuInO₂ at 1.6 Å", "the far face of SiGe, away from the interface, is capped with hydrogen, which the count of atoms includes"], "other_endings": [], "bonding": "shortest distance across 1.63 Å (O–Si, the film's atom first); contacts within 1.17 times their covalent radii and 0.7 Å of both atoms' shortest: O–Si 4.6 per nm² at 1.63–1.68 Å, Cu–Ge 1.5 per nm² at 2.30 Å, In–Ge 3.1 per nm² at 2.55–2.64 Å", "structure": {"cell_A": [[3.911, 5.53, 0.0], [-7.821, 5.53, 0.0], [0.0, 0.0, 60.48]], "symbols": "Ge Si Ge Si Ge Si Ge Si Ge Si Ge Si Ge Si Ge Si Ge Si Ge Si Ge Si Ge Si H H Ge Si Ge Si Ge Si Ge Si Ge Si Ge Si Ge Si Ge Si Ge Si Ge Si Ge Si Ge Si H H Ge Si Ge Si Ge Si Ge Si Ge Si Ge Si Ge Si Ge Si Ge Si Ge Si Ge Si Ge Si H H Cu In O O Cu In O O Cu In O O Cu In O O Cu In O O Cu In O O Cu In O O Cu In O O Cu In O O Cu In O O Cu In O O Cu In O O Cu In O O Cu In O O Cu In O O Cu In O O Cu In O O Cu In O O Cu In O O Cu In O O Cu In O O Cu In O O Cu In O O Cu In O O Cu In O O Cu In O O Cu In O O Cu In O O", "substrate_atoms": 78, "positions_from_the_learned_potential_A": [[-1.95, 8.28, 8.29], [0.01, 6.93, 8.28], [-3.9, 5.53, 10.21], [-5.86, 4.15, 10.21], [-1.95, 8.3, 12.17], [-3.91, 6.91, 12.16], [-3.91, 5.53, 14.12], [-1.96, 9.68, 14.12], [-1.96, 8.3, 16.08], [-3.91, 6.91, 16.08], [-3.91, 11.06, 18.03], [-1.96, 9.68, 18.03], [-1.96, 8.3, 19.99], [-3.91, 6.91, 19.99], [-3.91, 5.53, 21.94], [-1.96, 9.68, 21.94], [-1.96, 8.3, 23.9], [-3.91, 6.91, 23.9], [-3.9, 5.54, 25.86], [-1.93, 9.65, 25.91], [-1.92, 8.32, 27.95], [-3.9, 6.96, 27.8], [-3.9, 5.6, 29.73], [-5.9, 4.25, 29.98], [-1.95, 9.17, 7.04], [0.01, 6.05, 7.07], [-5.86, 8.28, 8.29], [-3.9, 6.93, 8.28], [-7.81, 5.53, 10.21], [1.96, 4.15, 10.21], [-5.86, 8.3, 12.17], [0.0, 1.38, 12.16], [0.0, 0.0, 14.12], [1.96, 4.15, 14.12], [1.96, 2.77, 16.08], [0.0, 1.38, 16.08], [-0.0, 5.53, 18.03], [1.96, 4.15, 18.03], [-5.87, 8.3, 19.99], [-0.0, 1.38, 19.99], [0.0, 0.0, 21.94], [1.96, 4.15, 21.94], [-5.87, 8.3, 23.9], [-0.0, 1.38, 23.9], [-3.89, 11.04, 25.82], [1.94, 4.18, 25.82], [1.96, 2.78, 27.72], [0.01, 1.42, 27.71], [3.88, 5.55, 29.58], [2.04, 4.08, 29.71], [1.96, 3.64, 7.04], [-3.9, 6.05, 7.07], [-1.95, 2.75, 8.29], [0.01, 1.4, 8.28], [0.01, 5.53, 10.21], [-1.95, 4.15, 10.21], [-1.95, 2.77, 12.17], [0.0, 6.91, 12.16], [-0.0, 5.53, 14.12], [-1.96, 4.15, 14.12], [-1.96, 2.77, 16.08], [-0.0, 6.91, 16.08], [-3.91, 5.53, 18.03], [-1.96, 4.15, 18.03], [-1.96, 2.77, 19.99], [0.0, 6.91, 19.99], [-0.0, 5.53, 21.94], [-1.96, 4.15, 21.94], [-1.96, 2.77, 23.9], [0.0, 6.91, 23.9], [-0.03, 5.53, 25.85], [-1.97, 4.12, 25.88], [-2.0, 2.69, 27.81], [-0.04, 6.81, 27.89], [-0.03, 5.37, 29.85], [-2.08, 4.09, 29.76], [-1.95, 3.64, 7.04], [0.01, 0.52, 7.07], [-5.36, 6.63, 53.36], [-1.45, 3.86, 53.28], [-1.13, 5.86, 53.44], [-3.72, 7.39, 53.44], [-4.38, 3.86, 51.62], [-2.42, 6.63, 51.85], [-2.12, 8.77, 51.69], [-2.72, 4.49, 51.68], [-5.35, 6.63, 50.09], [-1.44, 3.87, 50.05], [-1.17, 6.04, 50.1], [-3.66, 7.22, 50.09], [-4.37, 3.86, 48.41], [-2.41, 6.63, 48.41], [-2.15, 8.8, 48.41], [-2.68, 4.46, 48.41], [-5.35, 6.63, 46.73], [-1.44, 3.87, 46.73], [-1.17, 6.03, 46.73], [-3.66, 7.23, 46.73], [-4.37, 3.86, 45.05], [-2.41, 6.63, 45.05], [-2.15, 8.8, 45.05], [-2.68, 4.46, 45.05], [-5.35, 6.63, 43.37], [-1.44, 3.87, 43.37], [-1.17, 6.03, 43.37], [-3.66, 7.23, 43.37], [-4.37, 3.86, 41.69], [-2.41, 6.63, 41.69], [-2.15, 8.8, 41.69], [-2.68, 4.46, 41.69], [-5.35, 6.63, 40.01], [-1.44, 3.87, 40.01], [-1.17, 6.03, 40.01], [-3.66, 7.23, 40.01], [-4.37, 3.86, 38.33], [-2.41, 6.63, 38.33], [-2.15, 8.8, 38.33], [-2.68, 4.46, 38.33], [-5.35, 6.63, 36.65], [-1.44, 3.87, 36.65], [-1.17, 6.03, 36.65], [-3.66, 7.23, 36.65], [-4.4, 3.88, 35.0], [-2.41, 6.64, 34.96], [-2.18, 8.83, 34.93], [-2.71, 4.45, 34.96], [-5.31, 6.7, 33.37], [-1.54, 3.8, 33.29], [-1.27, 5.95, 33.24], [-3.6, 7.27, 33.28], [1.92, 3.65, 32.59], [-2.37, 6.8, 31.52], [-2.16, 8.99, 31.44], [-2.44, 3.33, 31.2], [0.51, 6.63, 53.36], [-3.41, 9.39, 53.28], [-7.0, 5.86, 53.44], [-1.76, 1.86, 53.44], [1.49, 3.86, 51.62], [-0.46, 1.1, 51.85], [-0.17, 3.24, 51.69], [3.15, 4.49, 51.68], [0.52, 6.63, 50.09], [-3.39, 9.4, 50.05], [-7.04, 6.04, 50.1], [-1.7, 1.69, 50.09], [1.5, 3.86, 48.41], [-0.46, 1.1, 48.41], [-0.19, 3.27, 48.41], [-4.64, 9.99, 48.41], [0.52, 6.63, 46.73], [-3.39, 9.4, 46.73], [-7.04, 6.03, 46.73], [-1.7, 1.7, 46.73], [1.5, 3.86, 45.05], [-0.46, 1.1, 45.05], [-0.19, 3.27, 45.05], [-4.64, 9.99, 45.05], [0.52, 6.63, 43.37], [-3.39, 9.4, 43.37], [-7.04, 6.03, 43.37], [-1.7, 1.7, 43.37], [1.5, 3.86, 41.69], [-0.46, 1.1, 41.69], [-0.19, 3.27, 41.69], [-4.64, 9.99, 41.69], [0.52, 6.63, 40.01], [-3.39, 9.4, 40.01], [-7.04, 6.03, 40.01], [-1.7, 1.7, 40.01], [1.5, 3.86, 38.33], [-0.46, 1.1, 38.33], [-0.19, 3.27, 38.33], [-4.64, 9.99, 38.33], [0.52, 6.63, 36.65], [-3.39, 9.4, 36.65], [-7.04, 6.03, 36.65], [-1.7, 1.7, 36.65], [1.48, 3.9, 34.95], [-0.44, 1.12, 34.99], [-0.2, 3.28, 35.01], [3.16, 4.5, 35.03], [0.5, 6.44, 33.29], [-3.43, 9.43, 33.25], [-6.99, 6.02, 33.3], [-1.74, 1.61, 33.34], [0.37, 7.32, 30.96], [-0.28, 1.47, 31.65], [0.09, 3.43, 32.11], [-5.3, 8.61, 30.89]], "relaxed_positions_A": [[-1.95, 8.28, 8.29], [0.01, 6.93, 8.28], [-3.9, 5.53, 10.21], [-5.86, 4.15, 10.21], [-1.95, 8.3, 12.17], [-3.91, 6.91, 12.16], [-3.91, 5.53, 14.12], [-1.96, 9.68, 14.12], [-1.96, 8.3, 16.08], [-3.91, 6.91, 16.08], [-3.91, 11.06, 18.03], [-1.96, 9.68, 18.03], [-1.96, 8.3, 19.99], [-3.91, 6.91, 19.99], [-3.91, 5.53, 21.94], [-1.96, 9.68, 21.94], [-1.96, 8.3, 23.9], [-3.91, 6.91, 23.9], [-3.9, 5.54, 25.86], [-1.93, 9.66, 25.91], [-1.91, 8.32, 27.95], [-3.9, 6.96, 27.8], [-3.88, 5.57, 29.72], [-5.88, 4.25, 29.97], [-1.95, 9.17, 7.04], [0.01, 6.05, 7.07], [-5.86, 8.28, 8.29], [-3.9, 6.93, 8.28], [-7.81, 5.53, 10.21], [1.96, 4.15, 10.21], [-5.86, 8.3, 12.17], [0.0, 1.38, 12.16], [0.0, 0.0, 14.12], [1.96, 4.15, 14.12], [1.96, 2.77, 16.08], [0.0, 1.38, 16.08], [0.0, 5.53, 18.03], [1.96, 4.15, 18.03], [-5.87, 8.3, 19.99], [0.0, 1.38, 19.99], [0.0, 0.0, 21.94], [1.96, 4.15, 21.94], [-5.87, 8.3, 23.9], [0.0, 1.38, 23.9], [-3.89, 11.04, 25.81], [1.95, 4.18, 25.83], [1.97, 2.8, 27.76], [0.02, 1.44, 27.69], [3.9, 5.56, 29.55], [2.06, 4.1, 29.75], [1.96, 3.64, 7.04], [-3.9, 6.05, 7.07], [-1.95, 2.75, 8.29], [0.01, 1.4, 8.28], [0.01, 5.53, 10.21], [-1.95, 4.15, 10.21], [-1.95, 2.77, 12.17], [0.0, 6.91, 12.16], [0.0, 5.53, 14.12], [-1.96, 4.15, 14.12], [-1.96, 2.77, 16.08], [0.0, 6.91, 16.08], [-3.91, 5.53, 18.03], [-1.96, 4.15, 18.03], [-1.96, 2.77, 19.99], [0.0, 6.91, 19.99], [0.0, 5.53, 21.94], [-1.96, 4.15, 21.94], [-1.96, 2.77, 23.9], [0.0, 6.91, 23.9], [-0.03, 5.53, 25.84], [-1.97, 4.13, 25.87], [-2.0, 2.69, 27.8], [-0.03, 6.8, 27.87], [-0.03, 5.35, 29.83], [-2.07, 4.07, 29.74], [-1.95, 3.64, 7.04], [0.01, 0.52, 7.07], [-5.39, 6.6, 53.34], [-1.49, 3.84, 53.26], [-1.16, 5.84, 53.42], [-3.75, 7.37, 53.42], [-4.41, 3.84, 51.6], [-2.45, 6.61, 51.83], [-2.16, 8.74, 51.67], [-2.75, 4.47, 51.66], [-5.38, 6.61, 50.07], [-1.47, 3.84, 50.03], [-1.21, 6.02, 50.08], [-3.69, 7.2, 50.07], [-4.4, 3.84, 48.39], [-2.45, 6.61, 48.39], [-2.18, 8.77, 48.39], [-2.71, 4.44, 48.39], [-5.38, 6.61, 46.71], [-1.47, 3.84, 46.71], [-1.2, 6.01, 46.71], [-3.69, 7.2, 46.71], [-4.4, 3.84, 45.03], [-2.45, 6.61, 45.03], [-2.18, 8.77, 45.03], [-2.71, 4.44, 45.03], [-5.38, 6.61, 43.35], [-1.47, 3.84, 43.35], [-1.2, 6.01, 43.35], [-3.69, 7.2, 43.35], [-4.4, 3.84, 41.67], [-2.45, 6.61, 41.67], [-2.18, 8.77, 41.67], [-2.71, 4.44, 41.67], [-5.38, 6.61, 39.99], [-1.47, 3.84, 39.99], [-1.2, 6.01, 39.99], [-3.69, 7.2, 39.99], [-4.4, 3.84, 38.31], [-2.45, 6.61, 38.31], [-2.18, 8.77, 38.31], [-2.71, 4.44, 38.31], [-5.38, 6.61, 36.63], [-1.47, 3.84, 36.63], [-1.2, 6.01, 36.63], [-3.69, 7.2, 36.63], [-4.43, 3.87, 34.99], [-2.44, 6.62, 34.94], [-2.2, 8.81, 34.93], [-2.74, 4.43, 34.95], [-5.32, 6.67, 33.33], [-1.56, 3.79, 33.27], [-1.27, 5.94, 33.24], [-3.61, 7.26, 33.24], [1.9, 3.66, 32.64], [-2.35, 6.79, 31.49], [-2.13, 9.0, 31.44], [-2.41, 3.27, 31.18], [0.48, 6.6, 53.34], [-3.44, 9.37, 53.26], [-7.03, 5.84, 53.42], [-1.8, 1.84, 53.42], [1.46, 3.84, 51.6], [-0.5, 1.08, 51.83], [-0.2, 3.21, 51.67], [3.11, 4.47, 51.66], [0.48, 6.61, 50.07], [-3.42, 9.37, 50.03], [-7.07, 6.02, 50.08], [-1.74, 1.67, 50.07], [1.46, 3.84, 48.39], [-0.49, 1.08, 48.39], [-0.22, 3.24, 48.39], [-4.67, 9.97, 48.39], [0.49, 6.61, 46.71], [-3.42, 9.37, 46.71], [-7.07, 6.01, 46.71], [-1.74, 1.67, 46.71], [1.46, 3.84, 45.03], [-0.49, 1.08, 45.03], [-0.22, 3.24, 45.03], [-4.67, 9.97, 45.03], [0.49, 6.61, 43.35], [-3.42, 9.37, 43.35], [-7.07, 6.01, 43.35], [-1.74, 1.67, 43.35], [1.46, 3.84, 41.67], [-0.49, 1.08, 41.67], [-0.22, 3.24, 41.67], [-4.67, 9.97, 41.67], [0.49, 6.61, 39.99], [-3.42, 9.37, 39.99], [-7.07, 6.01, 39.99], [-1.74, 1.67, 39.99], [1.46, 3.84, 38.31], [-0.49, 1.08, 38.31], [-0.22, 3.24, 38.31], [-4.67, 9.97, 38.31], [0.49, 6.61, 36.63], [-3.42, 9.37, 36.63], [-7.07, 6.01, 36.63], [-1.74, 1.67, 36.63], [1.46, 3.89, 34.97], [-0.46, 1.1, 34.96], [-0.22, 3.26, 35.02], [3.13, 4.48, 35.0], [0.5, 6.41, 33.31], [-3.41, 9.42, 33.21], [-7.0, 6.0, 33.29], [-1.75, 1.59, 33.33], [0.3, 7.34, 30.95], [-0.3, 1.46, 31.64], [0.09, 3.4, 32.13], [-5.25, 8.68, 30.98]], "largest_force_eV_per_A": 0.031}, "notes_on_the_results": {"warnings": ["Alone, the slab of SiGe has states deep in its gap, as a face that isn't fully reconstructed does. Its bare levels, the dipole and the work may therefore be far from a real surface's, and so may the line-up where the crystals hardly bond.", "The slab of CuInO₂ carries a field, by which its levels are put 0.13 eV lower at the interface than in its middle. The values are less sure for that.", "In r²SCAN's narrower gaps the two crystals' bands overlap, so charge that passes between them may make the offsets too small.", "The joined cell has rearranged, moving an atom of Cu in CuInO₂ by 2.3 Å, and another search could end elsewhere.", "The crystals have begun to react or mix, and the values include that. These atoms have lost at least half of their shortest bonds to their own crystal, and are bonded to the other: 1 O of CuInO₂ (from Cu to Si) and 1 Cu of CuInO₂ (from O to Ge)."]}, "run_times": ["structure search with the learned potential PET-MAD and D3 (190 atoms): 668 s on 16 vCPUs (AMD EPYC).", "r²SCAN+rVV10 potentials and edges of a bulk crystal in our DFT code, 2 runs (2 to 4 atoms): 3 to 5 s each on 16 vCPUs (AMD EPYC).", "HSE06 band edges of a bulk crystal in our DFT code, 2 runs (2 to 4 atoms): 4 to 9 s each on 16 vCPUs (AMD EPYC).", "r²SCAN+rVV10 relaxation of a slab in our DFT code, 3 runs (78 to 190 atoms): 95 to 900 s each on 16 vCPUs (AMD EPYC).", "r²SCAN+rVV10 single point of a slab in our DFT code, 3 runs (78 to 190 atoms): 31 to 584 s each on 16 vCPUs (AMD EPYC, Intel Xeon)."]}